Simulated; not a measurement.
{"film": "amorphous In–Ga–Zn oxide (In:Ga:Zn = 1:1:2)", "defect": "one H in an oxygen vacancy", "series": "Single H atoms in oxygen vacancies in amorphous In–Ga–Zn oxide (In:Ga:Zn = 1:1:2), from site to site", "method": "Plane-wave PAW DFT in our DFT code, at the one k-point (¼, ¼, ¼) and at the film's own fixed lattice. r²SCAN found the structures, with the middle of a smooth cutoff at 330 eV in the searches and then at 540 eV. HSE06, DD-PBE0 and HISS are single points at those structures, at 510 eV. DD-PBE0 has 1/ε∞ = 0.28 of exact exchange, by the film's calculated ε∞, and HISS is a double range-separated hybrid. An even number of electrons was relaxed without spin, and then tested for a lower magnetic state in r²SCAN, but in the hybrids only at saddles with a narrow gap. \"HSE06, relaxed\" is no single point, but has each structure converged again in HSE06. At each charge DFT relaxed starting structures about the site, and for a full shell that stayed there a learned potential proposed more. The lowest form at the site was taken, which needn't be the lowest in the cell. Where hops were searched, it then settled, step by step, into any lower minimum that it reaches with its electrons kept, either over less than 0.2 eV or, if that minimum is no hop away, by a way no higher than its lowest hop. Values are for the settled form unless they say otherwise. Only forms with the H on metal were searched, and a hydroxyl beside trapped electrons may lie lower. Further electrons count as the defect's if a metal within 4.2 Å of the H has a good share of them, so their trap may be a new bond beside it. Some starts at −1 moved metals or an O by 1 to 3 Å to make room for one, and how fast such a form arises is unknown. The learned potential followed up only the first round of those starts, and only where that gave a new or lower form. A hop moves an O or H by over 1.5 Å to another site, or changes what an H is bonded to. It keeps any trapped electrons at every minimum and saddle on its way, and in r²SCAN has a barrier back of at least 0.15 eV. Its barrier is r²SCAN's highest saddle over the start, with no zero-point energy or correction for images. Where it has several, those within 0.1 eV of that one were tested too, and some lower ones, as where its prefactor is large. Its rate adds the waiting time over any of them that lengthens the wait by a quarter or more in some method. An untested one may still be the slowest. A rate is along that one way, and counts no time in any minimum but the start. A hop's end may fall further. A single hop may be undone, so these aren't the activation energies of diffusion. Climbing-image nudged elastic bands (NEBs) ran towards the likeliest neighbouring minima. A saddle was sought at each hump, and any that converged was relaxed down both sides, until saddles, or NEBs with no hump, joined the two ends, or a few rounds had run. The lowest hops found are given, with each sort of end in turn. Rates are from harmonic transition-state theory with quantum modes and no thermal expansion, times Skodje and Truhlar's tunnelling factor for a parabolic barrier. A prefactor is one saddle's rate divided by exp(−barrier/kT), so it includes the zero-point energy, which the barrier leaves out. Every method's rate has r²SCAN's prefactor, in which any other mode within 15 cm⁻¹ of zero counts as 15. The modes are the whole cell's, at the lower cutoff. Structures and charges are r²SCAN's. In, Ga and Zn count as bonded to O within 2.65, 2.35 and 2.5 Å, and to H within 2.45, 2.2 and 2.25. A bond to O is broken or made if it passes that by 0.15 Å on both sides. Coordinates are in Å from the O, the vacant site, the H or the middle of two H.", "film's_making": "The film is modelled by 8 cubic, periodic and stoichiometric cells of 162 atoms, with no surface and no hydrogen of their own. A learned potential cooled each from a melt, at 30 K/ps from 1,900 to 700 K, at no pressure. Most compositions were cooled more slowly, but those like this one then tend to crystallise. r²SCAN relaxed the cells to zero pressure, though a cube keeps a shear stress of about 1 GPa, and aged them: it put a vacancy (neutral, and +2) or a proton at each O, or a hydride beside each metal atom, relaxed, undid that and relaxed again, and kept any form that was over 0.04 eV lower with no O–O or metal–metal bond. A wider search can still find lower ones. A sputtered or ALD film isn't made so, and its structure may differ.", "known_errors": "At 34 sites r²SCAN's search was repeated with twice the effort and another seed. Of their 50 lowest barriers, 37 stayed within 0.05 eV. The rest moved by a median of 24%, and three several-fold, mostly as the defect began in another form. At the full cutoff and with opposite finite differences, 12 hops' r²SCAN prefactors moved by 0.08 of a decade (root mean square; 20%), but the harmonic approximation itself wasn't tested. Converged again in cells eight times as large, in r²SCAN at the lower cutoff, 61 barriers moved by 0.10 eV (root mean square; 12% of their mean), and most where the defect rearranges the film widely. Nine more had saddles whose filled level lay over r²SCAN's conduction edge or within 0.3 eV of it, and at least four of those ionised. Even with their electrons kept at the defect, the nine fell by 25% on average (17% in HSE06 at those structures), and two by over 75%. At the same structures, 31 r²SCAN barriers differed in VASP by 0.05 eV (root mean square; 6%). Against the RPA at the same structures, 36 barriers of defects with H were on average 12% lower in r²SCAN, and 7 to 8% in HSE06 and DD-PBE0, while HISS's scattered by 12%. For 24 of bare vacancies, the root mean square difference was 5% in HSE06 and DD-PBE0, 10% in r²SCAN and 14% in HISS.", "lab_check": "We found no measured barrier or rate that is known to be this defect's, so these values are unchecked. Models of films' anneals and transistors' drift that were built on like calculations have missed their tests against measurements.", "cell": {"atoms": "In18 Ga18 Zn36 O90", "side_Å": 12.79, "film's_density_g/cm³": 5.67}, "site": "cell 2, site 126 (In3Zn), an O that was chosen at random, apart from its cell's others", "charges": [{"charge": "+1", "start": {"vacant_O_site_in_the_perfect_film": {"its_metals_(and_how_many_O_each_has)": "Zn at 1.97 Å (4 O), In at 2.12 Å (5 O), In at 2.17 Å (6 O), In at 2.30 Å (5 O)", "Bader_charge_e": -1.28, "electron's_potential_energy_over_the_mean_at_O_eV": -0.23}, "hydrogen_is": "H on metal", "hydrogen": [{"nearest_O_Å": 2.46, "its_metals": "Zn at 1.81 Å (3 O), In at 1.82 Å (4 O)", "Bader_charge_e": -0.44}]}, "search": "54 relaxations at neighbouring places, 43 NEBs and 50 saddles", "hops": [{"hop": "from H on metal to a hydroxyl", "saddles_on_the_way": 2, "H_moves_Å": [3.47], "film's_change": {"furthest_move": "O by 1.18 Å", "move_over_0.5_Å": "5 O, 1 In and 2 Zn", "bonds_broken": "3 In–O and 3 Zn–O", "bonds_made": "1 In–O and 2 Zn–O"}, "saddle": {"its_unstable_mode_moves_most": "H", "hydrogen": [{"nearest_O_Å": 1.494, "its_metals": "Zn at 1.81 Å (3 O), In at 1.90 Å (4 O)", "Bader_charge_e": -0.11}], "atoms_within_3.5_Å_of_the_moving_H_xyz": "H 0.00 0.00 0.00; O -0.12 -1.40 -0.51; Zn 1.12 0.77 1.20; In 0.78 0.81 -1.53; O 1.20 -1.22 1.95; In -2.40 0.96 0.72; Ga 0.60 -2.54 0.74; O -2.63 -0.10 -1.07; In -1.81 -2.11 -1.36; O -2.17 -0.79 2.08; O -0.80 1.82 -2.48; O 2.91 1.13 0.62; O 0.49 1.60 2.77; O 1.56 -0.54 -2.94", "imaginary_wavenumber_cm⁻¹": 1150}, "end": {"hydrogen_is": "a hydroxyl", "hydrogen": [{"nearest_O_Å": 1.018, "next_O_Å": 1.57, "between_those_O_Å": 2.59, "nearest_O's_metals": "Ga at 1.86 Å (4 O), In at 2.04 Å (5 O)", "Bader_charge_e": 0.62}], "trapped_electrons": {"of_the_highest_filled_level": "In with 3 O has 20% (and gains 0.76 e), Zn with 3 O has 15% (and gains 0.34 e)", "closest_of_those_metals": "In–Zn at 2.56 Å, against 3.04 in the perfect film"}}, "end_over_the_start_eV": {"r²SCAN": -0.12, "HSE06": -0.18, "DD-PBE0": -0.14, "HISS": -0.01, "HSE06, relaxed": -0.18}, "barrier_eV": {"r²SCAN": 1.1, "HSE06": 1.16, "DD-PBE0": 1.22, "HISS": 1.38, "HSE06, relaxed": 1.16}, "barrier's_range_across_methods": {"eV": 0.28, "percent_of_their_mean": 23}, "zero-point_change_eV": -0.1, "rates": {"100 °C": {"prefactor_THz": 1900.0, "log10_of_the_rate_per_second": {"r²SCAN": 0.5, "HSE06": -0.4, "DD-PBE0": -1.2, "HISS": -3.3, "HSE06, relaxed": -0.3}, "range_in_decades": 3.8, "H's_rate_over_D's": 3.2}, "250 °C": {"prefactor_THz": 720.0, "log10_of_the_rate_per_second": {"r²SCAN": 4.3, "HSE06": 3.7, "DD-PBE0": 3.1, "HISS": 1.6, "HSE06, relaxed": 3.7}, "range_in_decades": 2.7, "H's_rate_over_D's": 2.0}, "400 °C": {"prefactor_THz": 490.0, "log10_of_the_rate_per_second": {"r²SCAN": 6.5, "HSE06": 6.0, "DD-PBE0": 5.6, "HISS": 4.4, "HSE06, relaxed": 6.0}, "range_in_decades": 2.1, "H's_rate_over_D's": 1.7}}}, {"hop": "H moves among the metals", "saddles_on_the_way": 1, "H_moves_Å": [3.7], "film's_change": {"furthest_move": "O by 0.79 Å", "move_over_0.5_Å": "1 O, 2 Zn and 1 In", "bonds_broken": "2 In–O and 3 Zn–O", "bonds_made": "1 In–O"}, "saddle": {"its_unstable_mode_moves_most": "H", "hydrogen": [{"nearest_O_Å": 2.358, "its_metals": "Zn at 1.54 Å (2 O)", "Bader_charge_e": -0.35}], "atoms_within_3.5_Å_of_the_moving_H_xyz": "H 0.00 0.00 0.00; Zn 0.09 -1.44 0.55; O 0.11 1.09 -2.09; O 0.69 2.33 0.63; Ga -0.18 2.55 -0.94; O 1.59 -2.35 -0.24; O -1.43 -2.07 1.39; In -1.89 0.30 -2.21; In 2.32 -0.02 -2.00; O -1.71 1.40 2.19; O 3.10 0.55 -0.21; Zn -2.80 1.48 0.61; O -3.18 -0.13 -0.71; Ga -0.15 2.40 2.27; Zn 3.07 -1.11 0.85; O -2.00 2.73 -0.71", "imaginary_wavenumber_cm⁻¹": 180}, "end": {"hydrogen_is": "H on metal", "hydrogen": [{"nearest_O_Å": 2.486, "its_metals": "Zn at 1.60 Å (3 O), In at 1.91 Å (4 O)", "Bader_charge_e": -0.44}]}, "end_over_the_start_eV": {"r²SCAN": 0.08, "HSE06": 0.1, "DD-PBE0": 0.1, "HISS": 0.04, "HSE06, relaxed": 0.07}, "barrier_eV": {"r²SCAN": 1.26, "HSE06": 1.35, "DD-PBE0": 1.36, "HISS": 1.4, "HSE06, relaxed": 1.35}, "barrier's_range_across_methods": {"eV": 0.14, "percent_of_their_mean": 10}, "zero-point_change_eV": -0.06, "rates": {"100 °C": {"prefactor_THz": 1200.0, "log10_of_the_rate_per_second": {"r²SCAN": -1.9, "HSE06": -3.1, "DD-PBE0": -3.3, "HISS": -3.8, "HSE06, relaxed": -3.2}, "range_in_decades": 1.9, "H's_rate_over_D's": 1.3}, "250 °C": {"prefactor_THz": 1100.0, "log10_of_the_rate_per_second": {"r²SCAN": 2.9, "HSE06": 2.1, "DD-PBE0": 1.9, "HISS": 1.6, "HSE06, relaxed": 2.0}, "range_in_decades": 1.3, "H's_rate_over_D's": 1.2}, "400 °C": {"prefactor_THz": 1100.0, "log10_of_the_rate_per_second": {"r²SCAN": 5.6, "HSE06": 5.0, "DD-PBE0": 4.8, "HISS": 4.6, "HSE06, relaxed": 4.9}, "range_in_decades": 1.0, "H's_rate_over_D's": 1.2}}, "notes": ["Its prefactor is unusually large, as the modes are much softer at the saddle. The harmonic rate may be too high."]}, {"hop": "from H on metal to a hydroxyl", "saddles_on_the_way": 2, "H_moves_Å": [1.82], "film's_change": {"furthest_move": "O by 1.30 Å", "move_over_0.5_Å": "3 O, 1 In and 1 Zn", "bonds_broken": "3 In–O and 4 Zn–O", "bonds_made": "1 In–O and 1 Zn–O"}, "saddle": {"its_unstable_mode_moves_most": "H", "hydrogen": [{"nearest_O_Å": 1.417, "next_O_Å": 2.76, "between_those_O_Å": 3.47, "nearest_O's_metals": "In at 2.06 Å (4 O), Zn at 2.13 Å (4 O), In at 2.29 Å (5 O)", "its_metals": "Zn at 1.92 Å (3 O), In at 2.34 Å (4 O), In at 2.40 Å (5 O)", "Bader_charge_e": 0.0}], "atoms_within_3.5_Å_of_the_moving_H_xyz": "H 0.00 0.00 0.00; O -1.10 0.90 -0.01; Zn 1.36 -0.98 0.93; In 1.00 -1.29 -1.67; In -2.06 -1.10 0.56; In -0.66 1.76 -1.83; O 0.82 -0.30 2.61; O -0.48 -0.18 -2.74; O 1.39 2.38 -1.55; Zn -1.37 2.69 1.12; O 3.20 -0.79 0.40; O 0.27 -3.22 -0.86; O -2.32 -2.06 -1.30; O -2.58 0.02 2.28", "imaginary_wavenumber_cm⁻¹": 1314}, "end": {"hydrogen_is": "a hydroxyl", "hydrogen": [{"nearest_O_Å": 0.98, "next_O_Å": 2.54, "between_those_O_Å": 3.4, "nearest_O's_metals": "In at 2.09 Å (4 O), Zn at 2.18 Å (4 O), In at 2.59 Å (5 O)", "Bader_charge_e": 0.56}], "trapped_electrons": {"of_the_highest_filled_level": "In with 4 O has 15% (and gains 0.55 e), Zn with 3 O has 14% (and gains 0.39 e)", "closest_of_those_metals": "In–Zn at 2.60 Å, against 3.04 in the perfect film"}}, "end_over_the_start_eV": {"r²SCAN": 0.49, "HSE06": 0.47, "DD-PBE0": 0.52, "HISS": 0.69, "HSE06, relaxed": 0.45}, "barrier_eV": {"r²SCAN": 1.27, "HSE06": 1.4, "DD-PBE0": 1.48, "HISS": 1.71, "HSE06, relaxed": 1.4}, "barrier's_range_across_methods": {"eV": 0.45, "percent_of_their_mean": 31}, "zero-point_change_eV": -0.12, "rates": {"100 °C": {"prefactor_THz": 6800.0, "log10_of_the_rate_per_second": {"r²SCAN": -1.3, "HSE06": -3.1, "DD-PBE0": -4.2, "HISS": -7.3, "HSE06, relaxed": -3.0}, "range_in_decades": 6.0, "H's_rate_over_D's": 4.7}, "250 °C": {"prefactor_THz": 1600.0, "log10_of_the_rate_per_second": {"r²SCAN": 3.0, "HSE06": 1.7, "DD-PBE0": 0.9, "HISS": -1.3, "HSE06, relaxed": 1.7}, "range_in_decades": 4.3, "H's_rate_over_D's": 2.4}, "400 °C": {"prefactor_THz": 920.0, "log10_of_the_rate_per_second": {"r²SCAN": 5.5, "HSE06": 4.5, "DD-PBE0": 3.9, "HISS": 2.1, "HSE06, relaxed": 4.5}, "range_in_decades": 3.3, "H's_rate_over_D's": 1.9}}}]}], "note_on_the_runs": "A run of rough relaxations has up to four, with the time of all and the steps of the longest.", "run_times": ["rough r²SCAN relaxations of a search, in our DFT code, 18 runs (162 atoms): 292 to 583 s each on 8 vCPUs (AMD EPYC).", "rough r²SCAN bands, with their saddles and descents, in our DFT code, 43 runs (162 atoms): 108 to 1,892 s each on 8 vCPUs (AMD EPYC, Intel Xeon).", "r²SCAN saddle search and single point, in our DFT code, 3 runs (162 atoms): 245 to 288 s each on 8 vCPUs (AMD EPYC).", "single points in HSE06, DD-PBE0, HISS, with the search for lower states, in our DFT code, 6 runs (162 atoms): 37 to 48 s each on one H200.", "HSE06 saddle search and single point, in our DFT code, 3 runs (162 atoms): 25 to 30 s each on one H200.", "r²SCAN relaxation and single point, in our DFT code, 3 runs (162 atoms): 192 to 335 s each on 8 vCPUs (AMD EPYC).", "HSE06 relaxation and single point, in our DFT code, 3 runs (162 atoms): 24 to 30 s each on one H200.", "the whole cell's rough r²SCAN force constants, by finite differences, in our DFT code, 4 runs (162 atoms): 163 to 209 s each on one H200."]}